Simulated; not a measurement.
{"series": "Selective deposition: MoO₂Cl₂ [dichlorodioxomolybdenum] on a layer of IiPr [1,3-diisopropylimidazol-2-ylidene] on each surface", "what_changes": "the surface", "about": "These values are gathered from the members' own records, and the series may have further members that aren't given here. A pair of members is compared in the methods that have both. The methods disagree on it if two put it in opposite orders, each by more than any stated margin, and it's otherwise too close to tell if one is within that margin. Signs are counted likewise. A percentage is null where the mean size is within the margin. Agreement between methods doesn't show that they're right.", "quantities": [{"quantity": "the whole precursor's adsorption energy on the full layer, in eV", "methods_and_checks": ["Plane-wave PAW DFT on slabs in the DFT code. Learned potentials proposed the structures, r²SCAN+rVV10 converged them, and any other method is a single point on those. Energies have no zero-point terms. Each member has the fastest of its searched reactions, by transition-state theory at 250 °C and 10 Pa, so the sort can change along the series. A product can fall back until its by-product leaves, or until a further step uses it up, which is assumed to take a second. An H atom that splits off an arriving molecule on a metal is assumed not to return. The layer is one packing in a small periodic cell, on an ideal slab, and a missing molecule repeats in every cell. A real layer has a range of gaps, and boundaries and dirt, and can spread aside to make room. A co-reactant can also change it, as by hydrolysing a silane's remaining ligands. So these numbers don't say whether a real film grows. No barrier in a layer has been checked against a measurement. Forty cases on layers were searched again, from another seed and with twice the effort. In r²SCAN+rVV10, 76 bound states moved by 0.06 eV on average (5% of the binding), and three were lower by 0.2 to 0.9 eV. 126 reactions' tops moved by 0.15 eV (13% of their mean distance from the gas's level): 12 were lower by 0.2 to 1.3 eV, and 14 higher by 0.2 to 1.0. So the fastest rate at 250 °C moved over a hundredfold on 17 of 75 faces. Both searches share their potentials and their rules for sites, and can miss the same path. These are calculated steps on ideal slabs, and no forecast of whether or where a film grows, even where the methods agree. A rule that we built on such steps called 22 of 50 published cases of selective deposition rightly (44%), where always saying “no selectivity” gets 25."], "members": [{"member": "amorphous Al₂O₃ with 7.2 OH per nm²", "r²SCAN+rVV10": -1.76, "rev-vdW-DF2": -1.57, "optB88-vdW": -1.82, "HSE06-D3(BJ)": -1.87, "ωB97M-V": -1.73}, {"member": "bare Mo(110)", "note": "It's held by a transfer of charge, with no bond, and so this depends on its coverage.", "r²SCAN+rVV10": -1.46, "rev-vdW-DF2": -1.2, "optB88-vdW": -1.45}, {"member": "bare TiN(100)", "r²SCAN+rVV10": -4.01, "rev-vdW-DF2": -3.33, "optB88-vdW": -3.62}]}, {"quantity": "the energy of the fastest reaction's top on the full layer, from the reactants, in eV", "methods_and_checks": ["Plane-wave PAW DFT on slabs in the DFT code. Learned potentials proposed the structures, r²SCAN+rVV10 converged them, and any other method is a single point on those. Energies have no zero-point terms. Each member has the fastest of its searched reactions, by transition-state theory at 250 °C and 10 Pa, so the sort can change along the series. A product can fall back until its by-product leaves, or until a further step uses it up, which is assumed to take a second. An H atom that splits off an arriving molecule on a metal is assumed not to return. The layer is one packing in a small periodic cell, on an ideal slab, and a missing molecule repeats in every cell. A real layer has a range of gaps, and boundaries and dirt, and can spread aside to make room. A co-reactant can also change it, as by hydrolysing a silane's remaining ligands. So these numbers don't say whether a real film grows. No barrier in a layer has been checked against a measurement. Forty cases on layers were searched again, from another seed and with twice the effort. In r²SCAN+rVV10, 76 bound states moved by 0.06 eV on average (5% of the binding), and three were lower by 0.2 to 0.9 eV. 126 reactions' tops moved by 0.15 eV (13% of their mean distance from the gas's level): 12 were lower by 0.2 to 1.3 eV, and 14 higher by 0.2 to 1.0. So the fastest rate at 250 °C moved over a hundredfold on 17 of 75 faces. Both searches share their potentials and their rules for sites, and can miss the same path. These are calculated steps on ideal slabs, and no forecast of whether or where a film grows, even where the methods agree. A rule that we built on such steps called 22 of 50 published cases of selective deposition rightly (44%), where always saying “no selectivity” gets 25."], "members": [{"member": "amorphous Al₂O₃ with 7.2 OH per nm²", "note": "O–H* + MoO₂Cl₂ → O–MoO₂Cl* + HCl.", "r²SCAN+rVV10": -1.02, "rev-vdW-DF2": -0.88, "optB88-vdW": -1.11, "HSE06-D3(BJ)": -1.09, "ωB97M-V": -0.88}, {"member": "bare Mo(110)", "note": "MoO₂Cl₂ → MoOCl₂* + O*. Its top is a constrained structure, and no saddle. Somewhere on its path inhibitors have moved across the face, with no barrier calculated for that. Somewhere on its path other bonds changed too, or an inhibitor was pushed up.", "r²SCAN+rVV10": -1.16, "rev-vdW-DF2": -0.74, "optB88-vdW": -1.0}, {"member": "bare TiN(100)", "note": "MoO₂Cl₂ → MoO₂Cl* + Cl*. Its top is a constrained structure, and no saddle.", "r²SCAN+rVV10": -3.45, "rev-vdW-DF2": -2.62, "optB88-vdW": -2.92}]}]}